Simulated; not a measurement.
{"series": "Ordered monolayers: R–SH → RS* + H*; bare Cu₂O(111); 1.61 molecules per nm²", "what_changes": "the tail", "about": "These values are gathered from the members' own records, and the series may have further members that aren't given here. A pair of members is compared in the methods that have both. The methods disagree on it if two put it in opposite orders, each by more than any stated margin, and it's otherwise too close to tell if one is within that margin. Signs are counted likewise. A percentage is null where the mean size is within the margin. Agreement between methods doesn't show that they're right.", "quantities": [{"quantity": "the energy of the equation, per molecule, in eV", "methods_and_checks": ["Plane-wave PAW DFT in VASP 6.6.1, at 0 K with no vibrations. rev-vdW-DF2 relaxed the structures, and r²SCAN+rVV10, optB88-vdW and BEEF-vdW are single points on those. These calculations missed our marks against measured monolayers, as their changes of work function are off by 69 to 87%, mostly too negative, and their energies are unchecked. A second, harder search of 55 random layers found a packing over 0.1 eV lower for 3 of them, by up to 0.3 eV (16%). It moved their changes of work function, which depend strongly on the packing, by about 0.14 eV (12%) on average, and by up to 1.6 eV."], "members": [{"member": "R = 1H,1H,2H,2H-perfluorohexyl", "note": "One of the face's Cu has moved by 2.2 Å under the layer, and the values include that change of the face.", "rev-vdW-DF2": -2.41, "r²SCAN+rVV10": -2.75, "optB88-vdW": -2.66, "BEEF-vdW": -2.17}, {"member": "R = 1H,1H,2H,2H-perfluorodecyl", "note": "One of the face's Cu has moved by 1.4 Å under the layer, and the values include that change of the face.", "rev-vdW-DF2": -2.47, "r²SCAN+rVV10": -2.86, "optB88-vdW": -2.93, "BEEF-vdW": -2.35}], "agreement": {"margin": 0.1, "all methods": {"on_each_member's_sign": {"agree": 2, "disagree": 0}, "on_each_pair's_order": {"agree": 0, "disagree": 0, "too_close_to_tell": 1}}, "r²SCAN+rVV10 against rev-vdW-DF2": {"on_each_member's_sign": {"agree": 2, "disagree": 0}, "on_each_pair's_order": {"agree": 0, "disagree": 0, "too_close_to_tell": 1}, "mean_difference": -0.365, "mean_absolute_difference_as_percent_of_the_mean_size": 15.0, "mean_absolute_difference_in_changes_between_members_as_percent_of_their_mean_size": null}, "optB88-vdW against rev-vdW-DF2": {"on_each_member's_sign": {"agree": 2, "disagree": 0}, "on_each_pair's_order": {"agree": 0, "disagree": 0, "too_close_to_tell": 1}, "mean_difference": -0.355, "mean_absolute_difference_as_percent_of_the_mean_size": 14.5, "mean_absolute_difference_in_changes_between_members_as_percent_of_their_mean_size": null}, "BEEF-vdW against rev-vdW-DF2": {"on_each_member's_sign": {"agree": 2, "disagree": 0}, "on_each_pair's_order": {"agree": 0, "disagree": 0, "too_close_to_tell": 1}, "mean_difference": 0.18, "mean_absolute_difference_as_percent_of_the_mean_size": 7.4, "mean_absolute_difference_in_changes_between_members_as_percent_of_their_mean_size": null}}}, {"quantity": "the change of work function, in eV", "methods_and_checks": ["Plane-wave PAW DFT in VASP 6.6.1, at 0 K with no vibrations. rev-vdW-DF2 relaxed the structures, and r²SCAN+rVV10, optB88-vdW and BEEF-vdW are single points on those. These calculations missed our marks against measured monolayers, as their changes of work function are off by 69 to 87%, mostly too negative, and their energies are unchecked. A second, harder search of 55 random layers found a packing over 0.1 eV lower for 3 of them, by up to 0.3 eV (16%). It moved their changes of work function, which depend strongly on the packing, by about 0.14 eV (12%) on average, and by up to 1.6 eV."], "members": [{"member": "R = 1H,1H,2H,2H-perfluorohexyl", "note": "One of the face's Cu has moved by 2.2 Å under the layer, and the values include that change of the face.", "rev-vdW-DF2": -0.94, "r²SCAN+rVV10": -0.97, "optB88-vdW": -0.95, "BEEF-vdW": -0.89}, {"member": "R = 1H,1H,2H,2H-perfluorodecyl", "note": "One of the face's Cu has moved by 1.4 Å under the layer, and the values include that change of the face.", "rev-vdW-DF2": -0.33, "r²SCAN+rVV10": -0.32, "optB88-vdW": -0.33, "BEEF-vdW": -0.26}], "agreement": {"margin": 0.3, "all methods": {"on_each_member's_sign": {"agree": 1, "disagree": 0, "too_close_to_tell": 1}, "on_each_pair's_order": {"agree": 1, "disagree": 0}}, "r²SCAN+rVV10 against rev-vdW-DF2": {"on_each_member's_sign": {"agree": 2, "disagree": 0}, "on_each_pair's_order": {"agree": 1, "disagree": 0}, "mean_difference": -0.01, "mean_absolute_difference_as_percent_of_the_mean_size": 3.1, "mean_absolute_difference_in_changes_between_members_as_percent_of_their_mean_size": 6.6}, "optB88-vdW against rev-vdW-DF2": {"on_each_member's_sign": {"agree": 2, "disagree": 0}, "on_each_pair's_order": {"agree": 1, "disagree": 0}, "mean_difference": -0.005, "mean_absolute_difference_as_percent_of_the_mean_size": 0.8, "mean_absolute_difference_in_changes_between_members_as_percent_of_their_mean_size": 1.6}, "BEEF-vdW against rev-vdW-DF2": {"on_each_member's_sign": {"agree": 1, "disagree": 0, "too_close_to_tell": 1}, "on_each_pair's_order": {"agree": 1, "disagree": 0}, "mean_difference": 0.06, "mean_absolute_difference_as_percent_of_the_mean_size": 9.4, "mean_absolute_difference_in_changes_between_members_as_percent_of_their_mean_size": 3.3}}}]}